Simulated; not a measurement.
{"subject": "Diffusion of the Si vacancy along the coincidence interface of C54 TiSi2(001) with Ti-terminated TiN(111)", "series": ["Vacancies, alone or with a guest, diffusing along the coincidence interface of C54 TiSi2(001) with Ti-terminated TiN(111), in which the moving element changes", "Diffusion of the Si vacancy along interfaces of TiSi2 (C54), in which the liner or cap changes"], "method": "Plane-wave PAW r²SCAN, at a cutoff of 510 eV, with no spin–orbit coupling, zero-point energy, tunnelling or entropy. The periodic cell has 259 sites and one defect, 12.6 Å from its images. Its size is fixed, as are the atoms at its second interface, 13.0 Å away through the TiSi2 and 9.7 Å on the other side. The perfect crystal's cell has 96 sites, and meshes that are about as dense. A learned potential proposed the defect's forms and the hops between them, some of several atoms at once, from 4.5 Å into the TiSi2, where heights are negative, to 1.0 Å beyond the interface. Any Ti site of the TiN in that zone counted as the wire's do. An optimiser of ours then relaxed on r²SCAN's forces the forms that might be lowest, and the forms and saddles of the lowest routes, aiming at 0.03 eV/Å, on 4 k-points and with a Gaussian smearing of 0.25 eV. Those runs had no spin. For some lesser hop it found only a path that stays under the route's top, and no saddle. Hops in which atoms pass from site to site in a ring round the cell, or that take an antisite about half its width from the rest of the defect, were left out. Each relaxed hop was traced from end to end, in steps that move no atom by more than about 1 Å, so a short one may have no points but its ends and its top. No frequencies were calculated. Each energy is a single point on 19 k-points, with a search for lower electronic states, extrapolated from a smearing of 0.15 eV. There the program solves a few k-points and interpolates to the rest, and the search's trials take a coarser mesh. The other methods are such single points on r²SCAN's deciding structures, on 19 k-points, scaled to their own volume of TiSi2: PBEsol (480 eV, lengths × 0.996) and RPBE (480 eV, lengths × 1.0114). Lengths, charges and moments are r²SCAN's. A route is a chain of hops that carries the defect on without end, at least partly along the named direction, and its migration barrier is its highest point over that defect's lowest form. Either element could hop into the vacancy, making antisites near it (up to three in the search's starts), so the defect is any such group that lacks one Si atom, and it travels whole. Routes that need a second vacancy are left out. The clean interface has the crystal's composition, and a strongly bound defect may mean that a real one doesn't. Each migration barrier counts from the lowest state in its own cell, so where the interface binds the mover it can have a higher one than the crystal and still carry more.", "known_errors": "In random cases without a gap, a second search, twice as hard and on another potential, changed the easiest direction's value by 0.03 eV on average (2% of the mean value), and by over 0.1 eV in 4 of 32, and the other direction's by 0.02 eV on average (1% of the mean value), and by over 0.1 eV in 3 of 32. In tests, mostly of metals' grain boundaries, a new search in a cell of about twice the area changed the easiest direction's value by 0.15 eV on average (8% of the mean value), and by over 0.1 eV in 7 of 12, and the other direction's by 0.13 eV on average (6% of the mean value), and by over 0.1 eV in 3 of 11. One ordered boundary or interface at 0 K isn't a real one, which is more disordered and has many routes. ", "lab_check": "This sort missed its lab check, of activation energies along wires' interfaces. Differences between liners or caps were off by 0.39 eV, or 128% of their measured size. Real liners and caps are often amorphous, and ours are crystals.", "clean_interface": {"method": "r²SCAN", "surface_cells_of_wire_and_partner": [7, 19], "angle_between_their_shortest_lattice_vectors_deg": 4.2, "wire_strain_percent": 0, "partner_principal_strains_percent": [-3.1, -3.6], "wire_thickness_A": 13.0, "partner_thickness_A": 9.7, "wire_atoms_in_a_full_layer": 21, "wire_atoms_added_at_the_interface": 0, "wires_outer_layers": [{"atoms": 21, "spacing_from_the_partners_first_layer_A": 2.31}], "pairs_across_the_interface": {"Si-N": {"shortest_A": 3.43}, "Si-Ti": {"shortest_A": 2.47, "within_3.25_A": {"pairs_per_nm2": 26.2, "mean_A": 2.76}}, "Ti-N": {"shortest_A": 3.65}, "Ti-Ti": {"shortest_A": 2.58, "within_3.84_A": {"pairs_per_nm2": 21.8, "mean_A": 3.21}}}, "work_of_separation_J_m2": 3.96, "work_of_parting_one_layer_within_the_wire_J_m2": 2.94, "doubts": ["Some of these results are doubtful; see the notes after them."], "found_by": "learned potentials' searches over translations and the number of the wire's formula units, with the lowest forms relaxed in r²SCAN. The orientation and termination were chosen, and the interface was kept sharp.", "notes_on_the_results": {"doubts": ["It has an electronic state 0.27 eV a cell below the one in which it was relaxed."]}}, "doubts": ["Some of these results are doubtful; see the notes after them."], "in_the_perfect_crystal": [{"defect": "the Si vacancy", "searched": {"PET-MAD": {"starts": 250, "forms": 206, "paths": 24}, "r²SCAN": {"forms": 7, "paths": 1}}, "forms": [{"form": "A", "emptiest_Si_site_before_it_was_emptied": {"neighbours_A": {"Si": [2.52, 2.52, 2.67, 2.79, 2.79, 3.19, 3.19, 3.19, 3.19], "Ti": [2.55, 2.55, 2.74, 2.74, 2.78]}, "next_atom_beyond_those_A": 4.18, "Voronoi_volume_A3": 13.9}, "nearest_atom_to_that_site_now_A": 2.52, "over_the_lowest_form_eV": {"r²SCAN": 0.0}}, {"form": "B", "antisites": ["Ti on Si, 2.8 Å from the empty site"], "element_of_the_empty_site": "Ti", "emptiest_Ti_site_before_it_was_emptied": {"neighbours_A": {"Si": [2.55, 2.55, 2.55, 2.55, 2.74, 2.74, 2.74, 2.74, 2.78, 2.78], "Ti": [3.19, 3.19, 3.19, 3.19]}, "next_atom_beyond_those_A": 4.18, "Voronoi_volume_A3": 14.0}, "nearest_atom_to_that_site_now_A": 2.24, "over_the_lowest_form_eV": {"r²SCAN": 1.74}}, {"form": "C", "antisites": ["Ti on Si, 2.7 Å from the empty site"], "element_of_the_empty_site": "Ti", "emptiest_Ti_site_before_it_was_emptied": {"neighbours_A": {"Si": [2.55, 2.55, 2.55, 2.55, 2.74, 2.74, 2.74, 2.74, 2.78, 2.78], "Ti": [3.19, 3.19, 3.19, 3.19]}, "next_atom_beyond_those_A": 4.18, "Voronoi_volume_A3": 14.0}, "nearest_atom_to_that_site_now_A": 2.36, "over_the_lowest_form_eV": {"r²SCAN": 1.93}}, {"form": "D", "antisites": ["Ti on Si, 4.2 Å from the empty site"], "element_of_the_empty_site": "Ti", "emptiest_Ti_site_before_it_was_emptied": {"neighbours_A": {"Si": [2.55, 2.55, 2.55, 2.55, 2.74, 2.74, 2.74, 2.74, 2.78, 2.78], "Ti": [3.19, 3.19, 3.19, 3.19]}, "next_atom_beyond_those_A": 4.18, "Voronoi_volume_A3": 14.0}, "nearest_atom_to_that_site_now_A": 2.41, "over_the_lowest_form_eV": {"r²SCAN": 2.28}}, {"form": "E", "antisites": ["Si on Ti, 2.7 Å from the empty site"], "atoms_between_sites": ["Ti"], "element_of_the_empty_site": "Si", "emptiest_Si_site_before_it_was_emptied": {"neighbours_A": {"Si": [2.52, 2.52, 2.67, 2.79, 2.79, 3.19, 3.19, 3.19, 3.19], "Ti": [2.55, 2.55, 2.74, 2.74, 2.78]}, "next_atom_beyond_those_A": 4.18, "Voronoi_volume_A3": 13.9}, "nearest_atom_to_that_site_now_A": 1.78, "host_atoms_well_off_their_sites": 1, "over_the_lowest_form_eV": {"r²SCAN": 2.68}}, {"form": "F", "antisites": ["Si on Ti, 5.5 Å from the empty site"], "atoms_between_sites": ["Si", "Si", "Si", "Ti"], "element_of_the_empty_site": "Si", "emptiest_Si_site_before_it_was_emptied": {"neighbours_A": {"Si": [2.52, 2.52, 2.67, 2.79, 2.79, 3.19, 3.19, 3.19, 3.19], "Ti": [2.55, 2.55, 2.74, 2.74, 2.78]}, "next_atom_beyond_those_A": 4.18, "Voronoi_volume_A3": 13.9}, "nearest_atom_to_that_site_now_A": 1.53, "host_atoms_well_off_their_sites": 4, "over_the_lowest_form_eV": {"r²SCAN": 2.68}}], "main_hops": [{"hop": 1, "between_forms": ["A", "A"], "atoms_that_move_A": [["Si", 2.64]], "Si_at_the_top": {"neighbours_A": {"Si": [2.3, 2.41], "Ti": [2.5, 2.52, 2.55, 2.71]}, "next_atom_beyond_those_A": 3.17, "Voronoi_volume_A3": 16.7, "Bader_charge_e": -0.75}, "top_over_its_two_ends_eV": {"r²SCAN": [0.39, 0.39]}, "top_over_the_lowest_form_eV": {"r²SCAN": 0.39}}], "lowest_route_in_any_direction": {"hops_in_a_repeat": 2, "repeat_A": 4.78, "highest_hop": 1, "migration_barrier_eV": {"r²SCAN": 0.39, "PBEsol": 0.48, "RPBE": 0.41}}}], "at_the_interface": [{"defect": "the Si vacancy", "searched": {"PET-MAD": {"starts": 815, "forms": 288, "paths": 362}, "r²SCAN": {"forms": 10, "paths": 3, "further_tops_looked_at": 6}}, "forms": [{"form": "A", "antisites": ["Ti on Si, 6.2 Å from the empty site"], "atoms_between_sites": ["Si", "Si", "Si", "Si", "Si", "Si", "Ti"], "element_of_the_empty_site": "Si", "emptiest_Si_site_before_it_was_emptied": {"height_A": -1.43, "neighbours_A": {"Si": [2.4, 2.63, 2.66, 2.87, 3.03, 3.08], "Ti": [2.43, 2.48, 2.7, 2.73, 2.75]}, "next_atom_beyond_those_A": 3.74, "Voronoi_volume_A3": 14.0}, "nearest_atom_to_that_site_now_A": 1.88, "host_atoms_well_off_their_sites": 6, "over_the_lowest_form_eV": {"r²SCAN": 0.0}}, {"form": "B", "antisites": ["Ti on Si, 6.2 Å from the empty site"], "atoms_between_sites": ["Si", "Si", "Si", "Si", "Si", "Si"], "element_of_the_empty_site": "Si", "emptiest_Si_site_before_it_was_emptied": {"height_A": -1.43, "neighbours_A": {"Si": [2.4, 2.63, 2.66, 2.87, 3.03, 3.08], "Ti": [2.43, 2.48, 2.7, 2.73, 2.75]}, "next_atom_beyond_those_A": 3.74, "Voronoi_volume_A3": 14.0}, "nearest_atom_to_that_site_now_A": 1.77, "host_atoms_well_off_their_sites": 6, "over_the_lowest_form_eV": {"r²SCAN": 0.27}}, {"form": "C", "emptiest_Si_site_before_it_was_emptied": {"height_A": -1.43, "neighbours_A": {"Si": [2.4, 2.63, 2.66, 2.87, 3.03, 3.08], "Ti": [2.43, 2.48, 2.7, 2.73, 2.75]}, "next_atom_beyond_those_A": 3.74, "Voronoi_volume_A3": 14.0}, "nearest_atom_to_that_site_now_A": 1.97, "host_atoms_well_off_their_sites": 3, "over_the_lowest_form_eV": {"r²SCAN": 0.51}}, {"form": "D", "emptiest_Si_site_before_it_was_emptied": {"height_A": -1.43, "neighbours_A": {"Si": [2.4, 2.63, 2.66, 2.87, 3.03, 3.08], "Ti": [2.43, 2.48, 2.7, 2.73, 2.75]}, "next_atom_beyond_those_A": 3.74, "Voronoi_volume_A3": 14.0}, "nearest_atom_to_that_site_now_A": 1.78, "host_atoms_well_off_their_sites": 4, "over_the_lowest_form_eV": {"r²SCAN": 0.53}}, {"form": "E", "emptiest_Si_site_before_it_was_emptied": {"height_A": -1.42, "neighbours_A": {"Si": [2.41, 2.67, 2.75, 2.97, 2.98, 3.14], "Ti": [2.43, 2.47, 2.67, 2.68, 2.73]}, "next_atom_beyond_those_A": 3.71, "Voronoi_volume_A3": 14.2}, "nearest_atom_to_that_site_now_A": 2.34, "over_the_lowest_form_eV": {"r²SCAN": 0.62}}, {"form": "F", "emptiest_Si_site_before_it_was_emptied": {"height_A": -1.43, "neighbours_A": {"Si": [2.4, 2.63, 2.66, 2.87, 3.03, 3.08], "Ti": [2.43, 2.48, 2.7, 2.73, 2.75]}, "next_atom_beyond_those_A": 3.74, "Voronoi_volume_A3": 14.0}, "nearest_atom_to_that_site_now_A": 1.98, "host_atoms_well_off_their_sites": 3, "over_the_lowest_form_eV": {"r²SCAN": 0.65}}, {"form": "G", "emptiest_Si_site_before_it_was_emptied": {"height_A": -1.43, "neighbours_A": {"Si": [2.4, 2.63, 2.66, 2.87, 3.03, 3.08], "Ti": [2.43, 2.48, 2.7, 2.73, 2.75]}, "next_atom_beyond_those_A": 3.74, "Voronoi_volume_A3": 14.0}, "nearest_atom_to_that_site_now_A": 1.78, "host_atoms_well_off_their_sites": 5, "over_the_lowest_form_eV": {"r²SCAN": 0.69}}, {"form": "H", "antisites": ["Ti on Si, 2.5 Å from the empty site"], "atoms_between_sites": ["Si", "Si", "Si", "Si", "Si", "Si", "Ti"], "element_of_the_empty_site": "Ti", "emptiest_Ti_site_before_it_was_emptied": {"height_A": -1.28, "neighbours_A": {"Si": [2.49, 2.52, 2.54, 2.64, 2.68, 2.78, 2.81, 3.05], "Ti": [2.81, 2.89, 3.08]}, "next_atom_beyond_those_A": 3.18, "Voronoi_volume_A3": 14.8}, "nearest_atom_to_that_site_now_A": 1.61, "host_atoms_well_off_their_sites": 4, "over_the_lowest_form_eV": {"r²SCAN": 0.78}}, {"form": "I", "emptiest_Si_site_before_it_was_emptied": {"height_A": -1.02, "neighbours_A": {"Si": [2.6, 2.64, 2.72, 2.87], "Ti": [2.61, 2.61, 2.69, 2.74, 2.75, 2.85, 3.16]}, "next_atom_beyond_those_A": 3.31, "Voronoi_volume_A3": 14.9}, "nearest_atom_to_that_site_now_A": 1.56, "host_atoms_well_off_their_sites": 3, "over_the_lowest_form_eV": {"r²SCAN": 0.9}}], "main_hops": [{"hop": 1, "between_forms": ["C", "I"], "atoms_that_move_A": [["Si", 1.63]], "Si_at_the_top": {"height_A": -1.31, "neighbours_A": {"Si": [2.37, 2.63, 2.78, 2.78], "Ti": [2.54, 2.54, 2.67, 2.7]}, "next_atom_beyond_those_A": 3.2, "Voronoi_volume_A3": 15.4, "moment_muB": -0.0}, "top_over_its_two_ends_eV": {"r²SCAN": [0.47, 0.09]}, "top_over_the_lowest_form_eV": {"r²SCAN": 0.98}}, {"hop": 2, "between_forms": ["E", "I"], "atoms_that_move_A": [["Si", 1.91], ["Si", 1.63], ["Si", 1.02]], "Si_at_the_top": {"height_A": -1.26, "neighbours_A": {"Si": [2.45, 2.63, 2.64], "Ti": [2.48, 2.5, 2.72, 2.8, 2.95]}, "next_atom_beyond_those_A": 3.25, "Voronoi_volume_A3": 16.0, "moment_muB": 0.0}, "top_over_its_two_ends_eV": {"r²SCAN": [0.38, 0.11]}, "top_over_the_lowest_form_eV": {"r²SCAN": 1.0}}, {"hop": 3, "between_forms": ["E", "F"], "atoms_that_move_A": [["Si", 2.32], ["Si", 2.32], ["Si", 1.96], ["Si", 0.92], ["Ti", 0.9]], "Si_at_the_top": {"height_A": -0.87, "neighbours_A": {"Ti": [2.48, 2.5, 2.5, 2.5, 2.66, 2.73], "Si": [2.56]}, "next_atom_beyond_those_A": 3.12, "Voronoi_volume_A3": 16.0, "moment_muB": 0.0}, "top_over_its_two_ends_eV": {"r²SCAN": [0.58, 0.55]}, "top_over_the_lowest_form_eV": {"r²SCAN": 1.2}}], "lowest_route_along_[110]": {"hops_in_a_repeat": 4, "repeat_A": {"[110]": 9.56, "the normal to [110]": 8.26}, "highest_hop": 3, "migration_barrier_eV": {"r²SCAN": 1.2, "PBEsol": 0.97, "RPBE": 1.02}}, "lowest_route_along_the_normal_to_[110]": {"hops_in_a_repeat": 4, "repeat_A": {"[110]": 9.56, "the normal to [110]": 8.26}, "highest_hop": 3, "migration_barrier_eV": {"r²SCAN": 1.2, "PBEsol": 0.97, "RPBE": 1.02}}}], "result": {"in the perfect crystal": {"migration_barrier_eV": {"r²SCAN": 0.39, "PBEsol": 0.48, "RPBE": 0.41}}, "along [110]": {"migration_barrier_eV": {"r²SCAN": 1.2, "PBEsol": 0.97, "RPBE": 1.02}}, "along the normal to [110]": {"migration_barrier_eV": {"r²SCAN": 1.2, "PBEsol": 0.97, "RPBE": 1.02}}, "segregation_energy_eV_negative_if_bound": {"r²SCAN": -1.85, "PBEsol": -1.63, "RPBE": -1.6}, "easiest_top_over_the_lowest_state_in_the_perfect_crystal_eV": {"r²SCAN": -0.65, "PBEsol": -0.66, "RPBE": -0.57}, "easiest_direction_less_the_perfect_crystal_eV": {"r²SCAN": 0.81, "PBEsol": 0.49, "RPBE": 0.62}, "agreement": "The methods agree on the sign. In r²SCAN, PBEsol and RPBE the migration barrier is higher along the interface. They span 0.32 eV, or 40% of the largest.", "with_the_segregation_energy_counted": {"about": "That difference plus the segregation energy is the change in the activation energy of the flux that this defect carries, while it's dilute and in equilibrium with the perfect crystal. A strongly bound one soon fills its sites, and then gains less. Another defect may carry more.", "easiest_direction_less_the_perfect_crystal_eV": {"r²SCAN": -1.04, "PBEsol": -1.14, "RPBE": -0.98}, "agreement": "The methods agree on the sign. In r²SCAN, PBEsol and RPBE that flux has a lower activation energy along the interface. They span 0.16 eV, or 14% of the largest."}, "log10_rates": {"about": "The common logarithm of (kT/h) exp(−E/kT), per second, with that migration barrier as E. The prefactor is assumed, and entropies and correlation are left out, so it may be off by a few powers of ten. It's for a defect that is already there.", "at_100_C": {"easiest direction": {"r²SCAN": -3.3, "PBEsol": -0.2, "RPBE": -0.9, "spread": 3.1}, "perfect crystal": {"r²SCAN": 7.6, "PBEsol": 6.4, "RPBE": 7.4, "spread": 1.2}}, "at_400_C": {"easiest direction": {"r²SCAN": 4.2, "PBEsol": 5.9, "RPBE": 5.5, "spread": 1.7}, "perfect crystal": {"r²SCAN": 10.2, "PBEsol": 9.6, "RPBE": 10.1, "spread": 0.6}}}}, "structures": {"of": "the Si vacancy, at the interface, relaxed in r²SCAN", "cell_A": [[11.873, 4.1324, 0.0], [2.3153, 12.3972, 0.0], [-0.4881, -0.3071, 22.7451]], "interface_at_z_A": 11.37, "symbols": "Ti Ti Ti Ti Ti Ti Ti N N N N N N N N N N N N N N N N N N N Ti Ti Ti Ti Ti Ti Ti Ti Ti Ti Ti Ti Ti Ti Ti Ti Ti Ti Ti Si Si Si Si Si Si Si Si Si Si Si Si Si Si Ti Ti Ti Ti Ti Ti Ti Ti Ti Ti Ti Ti Ti Ti Ti Ti Ti Ti Ti Ti Ti Ti Ti Ti Ti Ti Ti Ti Ti Ti Ti Ti Ti Ti Ti Ti Ti Ti Ti Ti Ti Ti Ti Ti Ti Ti Ti Ti Ti Ti Ti Ti Ti Ti N N N N N N N N N N N N N N N N N N N Ti Ti Ti Ti Ti Ti Ti Ti Ti Ti Ti Ti Ti Ti Ti Ti Ti Ti Ti N N N N N N N N N N N N N N N N N N N Ti Ti Ti Ti Ti Ti Ti Ti Ti Ti Ti Ti Ti Ti Ti Ti Ti Ti Ti Si Si Si Si Si Si Si Si Si Si Si Si Si Si Si Si Si Si Si Si Si Si Si Si Si Si Si Si Si Si Si Si Si Si Si Si Si Si Si Si Si Si Si Si Si Si Si Si Si Si Si Si Si Si Si Si Si Si Si Si Si Si Si Si Si Si Si Si Si", "lowest_form_A": [[10.78, 3.99, 22.34], [1.28, 3.96, 22.32], [6.07, 3.89, 22.26], [3.9, 8.21, 22.34], [8.49, 8.15, 22.32], [6.21, 12.27, 22.3], [10.92, 12.4, 22.26], [5.99, 2.88, 18.67], [3.14, 3.07, 18.7], [6.67, 12.86, 18.7], [7.94, 10.29, 18.73], [1.49, 0.72, 18.71], [5.06, 10.46, 18.77], [6.32, 7.89, 18.76], [10.49, 5.06, 18.76], [2.17, 10.71, 18.74], [3.45, 8.09, 18.72], [4.68, 5.48, 18.72], [11.15, 15.07, 18.68], [12.44, 12.46, 18.71], [1.85, 5.72, 18.75], [9.55, 12.66, 18.68], [10.83, 10.04, 18.68], [12.1, 7.46, 18.77], [9.22, 7.67, 18.74], [7.62, 5.27, 18.7], [6.11, 4.57, 19.76], [3.23, 4.67, 19.95], [4.56, 2.11, 19.88], [8.08, 11.99, 19.93], [1.66, 2.39, 19.91], [5.14, 12.14, 19.87], [6.49, 9.55, 20.03], [10.57, 6.72, 20.02], [0.03, -0.02, 19.91], [3.5, 9.74, 19.92], [4.81, 7.1, 19.93], [8.97, 4.28, 19.94], [12.47, 14.15, 19.89], [1.94, 7.45, 19.95], [9.67, 14.33, 19.91], [10.93, 11.7, 19.77], [12.23, 9.16, 19.92], [9.32, 9.36, 19.87], [7.72, 6.92, 19.89], [1.66, 9.38, 22.08], [3.86, 11.01, 22.12], [1.2, 1.2, 22.13], [3.49, 2.71, 22.09], [8.49, 13.6, 22.07], [10.8, 15.09, 22.11], [3.76, 5.58, 22.23], [6.18, 6.66, 22.09], [8.52, 5.52, 22.1], [10.83, 6.71, 22.5], [6.18, 9.6, 22.48], [8.54, 10.79, 22.1], [10.83, 9.56, 22.09], [1.32, 6.6, 22.24], [12.55, 14.66, 1.52], [0.71, 2.23, 1.72], [5.42, 2.27, 1.54], [3.05, 6.38, 1.69], [7.8, 6.4, 1.62], [5.39, 10.55, 1.71], [10.18, 10.53, 1.6], [3.03, 10.53, 3.78], [3.06, 2.26, 3.78], [10.12, 14.67, 3.73], [5.42, 6.38, 3.82], [10.18, 6.39, 3.84], [7.79, 10.54, 3.82], [12.56, 10.55, 3.76], [1.83, 8.49, 5.86], [4.21, 12.61, 5.98], [8.98, 12.6, 5.9], [4.24, 4.36, 5.98], [9.0, 4.32, 5.94], [6.61, 8.46, 5.96], [11.35, 8.45, 5.82], [4.35, 8.58, 8.09], [6.6, 12.62, 8.07], [11.29, 12.61, 7.99], [6.56, 4.34, 8.14], [11.4, 4.28, 8.26], [9.1, 8.49, 8.12], [1.81, 4.31, 8.07], [1.89, 7.26, 8.58], [5.48, 10.55, 10.14], [10.72, 10.33, 10.07], [5.57, 2.3, 10.09], [2.74, 10.4, 10.15], [7.71, 6.13, 10.15], [0.44, 2.86, 10.13], [12.6, 14.12, 12.54], [9.67, 14.34, 12.47], [10.94, 11.75, 12.53], [12.18, 9.08, 12.54], [8.06, 11.94, 12.36], [9.35, 9.36, 12.62], [10.58, 6.71, 12.55], [5.13, 12.11, 12.59], [6.48, 9.54, 12.56], [7.75, 7.0, 12.6], [8.99, 4.33, 12.48], [3.6, 9.74, 12.62], [4.89, 7.09, 12.51], [6.17, 4.51, 12.53], [1.94, 7.36, 12.34], [3.24, 4.75, 12.51], [4.45, 2.14, 12.55], [1.62, 2.33, 12.52], [-0.06, -0.0, 12.44], [11.07, 13.41, 13.7], [8.18, 13.6, 13.68], [9.44, 11.04, 13.7], [10.71, 8.37, 13.74], [6.58, 11.21, 13.72], [7.85, 8.63, 13.76], [9.11, 6.0, 13.74], [3.65, 11.42, 13.74], [4.98, 8.78, 13.73], [6.25, 6.2, 13.72], [7.51, 3.59, 13.73], [2.08, 9.01, 13.69], [3.33, 6.43, 13.66], [4.61, 3.82, 13.69], [12.34, 10.78, 13.66], [1.73, 4.03, 13.69], [2.98, 1.4, 13.73], [0.11, 1.63, 13.72], [12.69, 15.79, 13.72], [11.18, 15.05, 14.93], [5.98, 2.88, 14.92], [9.57, 12.66, 14.91], [10.84, 10.06, 14.94], [6.68, 12.87, 14.93], [7.96, 10.28, 14.96], [9.23, 7.68, 14.99], [1.48, 0.68, 14.95], [5.07, 10.46, 14.97], [6.33, 7.88, 14.97], [7.61, 5.27, 14.94], [2.19, 10.71, 14.95], [3.45, 8.07, 14.94], [4.73, 5.47, 14.92], [12.46, 12.44, 14.91], [1.84, 5.71, 14.91], [3.1, 3.1, 14.94], [12.1, 7.45, 14.95], [10.48, 5.04, 14.95], [9.68, 14.33, 16.19], [4.49, 2.15, 16.2], [8.06, 11.95, 16.21], [9.34, 9.33, 16.23], [5.18, 12.15, 16.22], [6.45, 9.54, 16.24], [7.73, 6.93, 16.24], [-0.01, -0.02, 16.23], [3.57, 9.75, 16.23], [4.83, 7.15, 16.22], [6.1, 4.55, 16.2], [12.56, 14.11, 16.2], [1.95, 7.37, 16.21], [3.21, 4.76, 16.2], [10.95, 11.72, 16.2], [12.22, 9.11, 16.21], [1.6, 2.37, 16.22], [10.61, 6.71, 16.23], [8.99, 4.33, 16.21], [7.49, 3.61, 17.46], [4.59, 3.82, 17.47], [8.19, 13.6, 17.47], [9.44, 10.99, 17.46], [2.98, 1.42, 17.49], [6.56, 11.2, 17.51], [7.82, 8.6, 17.53], [0.11, 1.66, 17.52], [3.68, 11.43, 17.5], [4.95, 8.83, 17.54], [6.2, 6.21, 17.48], [12.68, 15.78, 17.51], [2.06, 9.04, 17.49], [3.34, 6.42, 17.5], [11.06, 13.4, 17.46], [12.34, 10.78, 17.47], [1.72, 4.04, 17.51], [10.73, 8.38, 17.51], [9.11, 5.99, 17.52], [3.03, 9.11, 1.64], [3.07, 11.9, 1.62], [5.35, 13.28, 1.6], [3.08, 3.68, 1.65], [10.11, 13.27, 1.57], [7.86, 3.68, 1.59], [5.36, 5.01, 1.62], [5.48, 7.77, 1.72], [10.12, 5.04, 1.68], [10.17, 7.78, 1.72], [7.8, 9.13, 1.72], [7.84, 11.88, 1.66], [12.49, 9.13, 1.67], [12.6, 11.91, 1.59], [3.1, 7.79, 3.79], [5.39, 9.13, 3.82], [5.44, 11.96, 3.82], [7.72, 13.29, 3.76], [10.18, 11.95, 3.72], [12.48, 13.29, 3.7], [5.46, 3.65, 3.76], [7.74, 4.99, 3.78], [10.23, 3.65, 3.75], [0.66, 0.83, 3.82], [7.82, 7.77, 3.82], [10.13, 9.17, 3.77], [0.73, 3.66, 3.78], [3.0, 5.0, 3.84], [4.16, 7.1, 5.97], [4.22, 9.89, 5.93], [6.55, 11.22, 5.93], [4.31, 1.61, 5.92], [11.34, 11.27, 5.81], [11.39, 14.02, 5.83], [6.59, 2.95, 5.92], [6.67, 5.71, 5.95], [13.66, 15.35, 5.94], [11.41, 5.66, 5.95], [8.94, 7.07, 5.96], [9.02, 9.84, 5.93], [1.83, 2.95, 5.91], [1.87, 5.83, 6.02], [4.14, 5.84, 8.17], [6.57, 7.06, 8.1], [6.75, 9.91, 8.05], [9.11, 11.15, 8.07], [11.56, 9.96, 7.77], [1.77, 9.83, 7.93], [9.05, 13.96, 8.04], [11.29, 15.24, 8.06], [4.17, 11.23, 8.1], [9.0, 5.71, 8.08], [11.31, 7.08, 7.9], [1.83, 1.66, 8.12], [4.17, 2.96, 8.11], [4.97, 5.04, 10.35], [3.7, 8.1, 10.51], [6.08, 8.05, 10.35], [8.05, 9.95, 10.32], [13.5, 9.49, 10.42], [12.28, 12.67, 10.41], [9.78, 12.8, 10.28], [7.65, 3.62, 10.37], [12.31, 15.45, 10.32], [3.82, 12.8, 10.35], [10.2, 5.44, 10.32], [9.61, 7.92, 10.52], [6.32, 12.9, 10.55], [3.04, 3.25, 10.38]], "top_of_the_easiest_route_A": [[10.78, 3.99, 22.34], [1.28, 3.96, 22.32], [6.07, 3.89, 22.26], [3.9, 8.21, 22.34], [8.49, 8.15, 22.32], [6.21, 12.27, 22.3], [10.92, 12.4, 22.26], [5.99, 2.88, 18.67], [3.14, 3.07, 18.7], [6.67, 12.86, 18.7], [7.94, 10.29, 18.73], [1.49, 0.72, 18.71], [5.06, 10.46, 18.77], [6.32, 7.89, 18.76], [10.49, 5.06, 18.76], [2.17, 10.71, 18.74], [3.45, 8.09, 18.72], [4.68, 5.48, 18.72], [11.15, 15.07, 18.68], [12.44, 12.46, 18.71], [1.85, 5.72, 18.75], [9.55, 12.66, 18.68], [10.83, 10.04, 18.68], [12.1, 7.46, 18.77], [9.22, 7.67, 18.74], [7.62, 5.27, 18.7], [6.11, 4.57, 19.76], [3.23, 4.67, 19.95], [4.56, 2.11, 19.88], [8.08, 11.99, 19.93], [1.66, 2.39, 19.91], [5.14, 12.14, 19.87], [6.49, 9.55, 20.03], [10.57, 6.72, 20.02], [0.03, -0.02, 19.91], [3.5, 9.74, 19.92], [4.81, 7.1, 19.93], [8.97, 4.28, 19.94], [12.47, 14.15, 19.89], [1.94, 7.45, 19.95], [9.67, 14.33, 19.91], [10.93, 11.7, 19.77], [12.23, 9.16, 19.92], [9.32, 9.36, 19.87], [7.72, 6.92, 19.89], [1.66, 9.38, 22.08], [3.86, 11.01, 22.12], [1.2, 1.2, 22.13], [3.49, 2.71, 22.09], [8.49, 13.6, 22.07], [10.8, 15.09, 22.11], [3.76, 5.58, 22.23], [6.18, 6.66, 22.09], [8.52, 5.52, 22.1], [10.83, 6.71, 22.5], [6.18, 9.6, 22.48], [8.54, 10.79, 22.1], [10.83, 9.56, 22.09], [1.32, 6.6, 22.24], [12.54, 14.65, 1.54], [0.69, 2.22, 1.72], [5.4, 2.25, 1.53], [3.03, 6.38, 1.68], [7.78, 6.38, 1.62], [5.38, 10.54, 1.7], [10.16, 10.51, 1.61], [2.98, 10.51, 3.78], [3.02, 2.25, 3.78], [10.1, 14.65, 3.76], [5.38, 6.35, 3.8], [10.14, 6.37, 3.84], [7.75, 10.52, 3.81], [12.5, 10.54, 3.76], [1.79, 8.48, 5.89], [4.17, 12.59, 5.94], [8.91, 12.59, 5.9], [4.19, 4.33, 5.91], [8.96, 4.3, 5.94], [6.55, 8.43, 5.92], [11.3, 8.43, 5.87], [4.16, 8.46, 7.99], [6.49, 12.61, 8.03], [11.25, 12.57, 8.08], [6.51, 4.32, 8.17], [11.33, 4.3, 8.15], [8.9, 8.45, 8.09], [1.7, 4.34, 8.05], [2.76, 6.39, 10.09], [5.39, 10.43, 10.1], [10.32, 10.41, 10.1], [5.54, 2.39, 10.11], [12.6, 14.87, 10.17], [7.59, 6.21, 10.16], [0.45, 2.2, 10.1], [12.57, 14.08, 12.65], [9.71, 14.37, 12.49], [10.95, 11.72, 12.54], [12.24, 9.08, 12.43], [8.15, 11.94, 12.51], [9.36, 9.3, 12.56], [10.6, 6.67, 12.5], [5.19, 12.16, 12.46], [6.45, 9.51, 12.5], [7.76, 6.97, 12.64], [8.99, 4.32, 12.54], [3.59, 9.86, 12.48], [4.86, 7.09, 12.48], [6.18, 4.51, 12.52], [1.97, 7.43, 12.53], [3.3, 4.79, 12.54], [4.47, 2.12, 12.54], [1.65, 2.38, 12.55], [-0.08, 0.02, 12.54], [11.06, 13.38, 13.73], [8.2, 13.6, 13.7], [9.48, 10.97, 13.72], [10.76, 8.37, 13.69], [6.58, 11.2, 13.67], [7.85, 8.62, 13.75], [9.12, 6.0, 13.74], [3.68, 11.46, 13.7], [4.95, 8.81, 13.67], [6.24, 6.2, 13.72], [7.51, 3.6, 13.75], [2.12, 9.06, 13.72], [3.35, 6.45, 13.71], [4.64, 3.81, 13.71], [12.36, 10.76, 13.68], [1.74, 4.06, 13.7], [3.0, 1.4, 13.74], [0.13, 1.66, 13.73], [12.68, 15.78, 13.76], [11.19, 15.06, 14.96], [5.99, 2.87, 14.92], [9.58, 12.66, 14.93], [10.86, 10.05, 14.92], [6.69, 12.86, 14.93], [7.96, 10.26, 14.94], [9.24, 7.68, 14.97], [1.5, 0.7, 14.94], [5.08, 10.49, 14.91], [6.34, 7.89, 14.95], [7.61, 5.27, 14.95], [2.21, 10.71, 14.96], [3.47, 8.11, 14.93], [4.74, 5.49, 14.93], [12.47, 12.44, 14.95], [1.86, 5.7, 14.92], [3.11, 3.1, 14.94], [12.11, 7.45, 14.94], [10.49, 5.05, 14.96], [9.68, 14.32, 16.21], [4.49, 2.14, 16.2], [8.06, 11.94, 16.21], [9.34, 9.32, 16.22], [5.19, 12.15, 16.21], [6.45, 9.54, 16.22], [7.73, 6.94, 16.23], [-0.0, -0.01, 16.23], [3.58, 9.76, 16.22], [4.84, 7.16, 16.22], [6.1, 4.55, 16.2], [12.58, 14.12, 16.22], [1.97, 7.37, 16.21], [3.22, 4.76, 16.21], [10.95, 11.71, 16.2], [12.23, 9.11, 16.21], [1.61, 2.37, 16.22], [10.62, 6.72, 16.23], [8.99, 4.34, 16.23], [7.49, 3.61, 17.46], [4.6, 3.82, 17.47], [8.19, 13.6, 17.48], [9.44, 10.98, 17.46], [2.99, 1.42, 17.49], [6.56, 11.2, 17.51], [7.82, 8.6, 17.52], [0.12, 1.66, 17.52], [3.69, 11.43, 17.5], [4.96, 8.83, 17.53], [6.21, 6.22, 17.48], [12.69, 15.79, 17.52], [2.06, 9.04, 17.5], [3.34, 6.42, 17.5], [11.07, 13.39, 17.47], [12.34, 10.78, 17.48], [1.73, 4.04, 17.52], [10.73, 8.38, 17.51], [9.11, 6.0, 17.52], [3.02, 9.1, 1.63], [3.05, 11.89, 1.63], [5.33, 13.26, 1.6], [3.06, 3.66, 1.64], [10.09, 13.26, 1.58], [7.84, 3.65, 1.6], [5.34, 4.99, 1.6], [5.46, 7.76, 1.71], [10.11, 5.02, 1.68], [10.16, 7.77, 1.72], [7.79, 9.11, 1.71], [7.82, 11.87, 1.66], [12.48, 9.11, 1.67], [12.59, 11.91, 1.6], [3.03, 7.77, 3.79], [5.35, 9.12, 3.8], [5.4, 11.94, 3.8], [7.68, 13.27, 3.75], [10.16, 11.94, 3.75], [12.44, 13.27, 3.74], [5.44, 3.62, 3.75], [7.72, 4.97, 3.78], [10.19, 3.63, 3.77], [0.6, 0.82, 3.82], [7.79, 7.75, 3.81], [10.08, 9.15, 3.79], [0.67, 3.64, 3.79], [2.98, 4.99, 3.79], [4.14, 7.06, 5.9], [4.2, 9.85, 5.89], [6.51, 11.19, 5.92], [4.26, 1.61, 5.92], [11.27, 11.22, 5.88], [11.33, 13.98, 5.91], [6.54, 2.93, 5.92], [6.62, 5.68, 5.95], [13.62, 15.33, 5.93], [11.37, 5.69, 5.97], [8.88, 7.04, 5.95], [8.95, 9.86, 5.94], [1.78, 2.92, 5.92], [1.82, 5.7, 5.89], [4.14, 5.74, 8.07], [6.47, 7.05, 8.06], [6.61, 9.85, 8.01], [8.87, 11.19, 8.09], [11.26, 9.85, 7.89], [1.72, 7.06, 7.95], [8.96, 13.96, 8.03], [11.22, 15.29, 8.1], [1.83, 9.85, 8.06], [4.15, 11.17, 8.06], [8.95, 5.7, 8.1], [11.2, 7.1, 8.04], [1.78, 1.56, 8.07], [4.14, 2.96, 8.06], [4.99, 5.16, 10.38], [5.36, 7.83, 10.13], [7.79, 9.04, 10.35], [7.03, 12.36, 10.41], [12.39, 12.23, 10.42], [9.66, 12.86, 10.38], [7.88, 3.55, 10.33], [2.93, 9.0, 10.19], [3.25, 11.76, 10.32], [10.04, 5.11, 10.34], [9.96, 7.77, 10.31], [5.32, 14.05, 10.26], [2.08, 4.03, 10.5]]}, "notes_on_the_results": {"doubts": ["For the Si vacancy, at the interface: in r²SCAN and RPBE, the cell without the defect is magnetic, which may be an artefact.", "For the Si vacancy, at the interface: the final single point at its lowest form is magnetic, which lowers it by 0.17 eV in r²SCAN, and it wasn't relaxed in that state.", "For the Si vacancy, at the interface: the final single point at its highest point along [110] is magnetic, which lowers it by 0.20 eV in r²SCAN, and it wasn't relaxed in that state.", "For the Si vacancy, at the interface: the final single point at its highest point along the normal to [110] is magnetic, which lowers it by 0.20 eV in r²SCAN, and it wasn't relaxed in that state."]}, "run_times": ["search for forms and paths on the learned potential PET-MAD (258 atoms): 10,844 s on 16 vCPUs (Intel Xeon).", "r²SCAN relaxations of forms, paths and saddles in the DFT code, 14 runs (258 atoms): 345 to 9,232 s each on 16 vCPUs (AMD EPYC, AMD EPYC 9755, Intel Xeon).", "search for forms and paths on the learned potential PET-MAD, 7 runs (95 to 258 atoms): 2 to 2,554 s each on 8 vCPUs (AMD EPYC, Intel Xeon).", "r²SCAN single point, with a search for lower electronic states, in the DFT code, 8 runs (258 atoms): 2,338 to 5,988 s each on 32 vCPUs (AMD EPYC, Intel Xeon).", "r²SCAN single point, with a search for lower electronic states, in the DFT code, 4 runs (258 atoms): 141 to 250 s each on one H100.", "r²SCAN single point, with a search for lower electronic states, in the DFT code, in which at least one calculation stopped for want of memory (258 atoms): 4,424 s on 32 vCPUs (AMD EPYC 9755).", "PBEsol stresses of the perfect crystal, for its lattice, in the DFT code (6 atoms): 76 s on 16 vCPUs (AMD EPYC).", "PBEsol single point, with a search for lower electronic states, in the DFT code, 2 runs (258 atoms): 103 to 133 s each on one H100.", "RPBE stresses of the perfect crystal, for its lattice, in the DFT code (6 atoms): 59 s on 16 vCPUs (AMD EPYC).", "RPBE single point, with a search for lower electronic states, in the DFT code, 2 runs (258 atoms): 158 to 214 s each on one H100.", "r²SCAN single point, with a search for lower electronic states, in the DFT code (259 atoms): 137 s on one H200.", "PBEsol single point, with a search for lower electronic states, in the DFT code (259 atoms): 158 s on one H200.", "RPBE single point, with a search for lower electronic states, in the DFT code (259 atoms): 99 s on one H200.", "r²SCAN relaxations of forms, paths and saddles in the DFT code, 6 runs (95 atoms): 218 to 487 s each on 8 vCPUs (AMD EPYC).", "r²SCAN single point, with a search for lower electronic states, in the DFT code, 8 runs (95 to 96 atoms): 368 to 653 s each on 8 vCPUs (AMD EPYC).", "PBEsol single point, with a search for lower electronic states, in the DFT code, 3 runs (95 to 96 atoms): 232 to 289 s each on 8 vCPUs (AMD EPYC).", "RPBE single point, with a search for lower electronic states, in the DFT code, 3 runs (95 to 96 atoms): 206 to 243 s each on 8 vCPUs (AMD EPYC)."]}